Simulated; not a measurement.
{"formula": "Ba5Sb2O10", "space_group": "Cmc2_1", "property": "effective masses", "method": {"name": "r²SCAN without spin–orbit coupling or phonons, as the bare bands' conductivity masses, averaged over each edge's carriers at 300 K", "program": "The DFT code and BoltzTraP2 26.3.1", "known_error": "We have no test on bands as narrow as its holes', whose masses depend strongly on the functional, and whose real carriers often hop as small polarons, while in our tests the electrons' masses of 12 semiconductors were 8% off HSE06's."}, "notes": ["A carrier's mass is the harmonic mean over directions.", "The distance to the next band is the least at one k-point, among the states within 0.1 eV of the edge.", "A density-of-states mass gives the effective density of states at 300 K, and can lie under the conductivity mass where a band isn't parabolic.", "Values are capped at 50 mₑ. A heavier mass is only rough, and the interpolation's noise can make it far too light.", "Coordinates of k are in the reciprocal axes of the conventional cell.", "The remaining notes are on the crystal's structure and ground state.", "The gap in r²SCAN is typically 20 to 30% too narrow, by our tests."], "structure": {"cell": {"a": 6.085, "b": 10.578, "c": 18.121}, "sites": [["Ba", "4a", 0, 0.0019, 0], ["Ba", "4a", 0, 0.0066, 0.2619], ["Ba", "4a", 0, 0.3175, 0.1107], ["Ba", "4a", 0, 0.3294, 0.8813], ["Ba", "4a", 0, 0.3406, 0.6514], ["Sb", "4a", 0, 0.3304, 0.4596], ["Sb", "4a", 0, 0.3422, 0.3015], ["O", "4a", 0, 0.0682, 0.1305], ["O", "4a", 0, 0.1937, 0.3743], ["O", "4a", 0, 0.4806, 0.5205], ["O", "4a", 0, 0.4933, 0.7548], ["O", "8b", 0.2154, 0.4075, 0.3836], ["O", "8b", 0.2323, 0.2403, 0.5099], ["O", "8b", 0.2423, 0.2755, 0.2444]], "relaxed_in": "r²SCAN", "starting_structure": "a guess, made by putting other elements into another crystal's structure, and relaxing or resizing it with learned potentials"}, "values": {"electron_mass_mₑ": 0.47, "electron_masses_by_direction_mₑ": {"along b": 0.44, "along c": 0.47, "along a": 0.49}, "electron_density_of_states_mass_mₑ": 0.46, "effective_density_of_conduction_states_at_300_K_per_cm3": 7.7e+18, "conduction_bottom_at": "Γ", "distance_to_the_next_conduction_band_eV": 0.31, "hole_mass_mₑ": 31, "hole_masses_by_direction_mₑ": {"along c": 24, "along a": 28, "along b": "over 50"}, "hole_density_of_states_mass_mₑ": 17, "effective_density_of_valence_states_at_300_K_per_cm3": 1.8e+21, "valence_top_at": "near k = (0.61, 0, 0)", "distance_to_the_next_valence_band_eV": 0.0}, "ground_state": {"method": "r²SCAN", "program": "dft", "energy_above_hull_meV_per_atom": 0, "magnetic_order": "none"}, "notes_on_the_results": {"notes": ["Holes, whose edge lies at a point near k = (0.61, 0, 0): 24.4 mₑ along c, 28.2 along a and 51 along b, with a harmonic mean of 31.3. Their density-of-states mass, with all bands and valleys, is 17.3 mₑ. At the edge's own wavevector, the next band lies 0.04 eV lower. Among the states within 0.1 eV of the edge, that vertical distance falls to zero.", "The interpolation failed our checks on a uniform k-mesh of 96 points, so these masses are from one of 240, with any finer points near the band edges."]}, "run_times": {"this_property": ["r²SCAN single point with band energies, 12 runs (34 atoms, 24 k-points): from 24 s (bands at 28 k-points) to 3.5 min (bands at 320 k-points) on 16 vCPUs (AMD EPYC), summing to 22 min.", "r²SCAN single point with band energies, 2 runs (34 atoms, 24 k-points, bands at 1 k-point): 30 to 34 s each on 4 vCPUs (AMD EPYC).", "BoltzTraP2, band interpolation and Boltzmann transport, 2 runs (34 atoms, 8 bands): 6 s (207 irreducible k-points) and 20 s (606 irreducible k-points) on 4 vCPUs (AMD EPYC).", "Together these used 6.1 vCPU-hours."]}}